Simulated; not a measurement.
{"film": "amorphous In–Ga oxide (In:Ga = 1:1)", "defect": "an oxygen vacancy", "series": "Oxygen vacancies in amorphous In–Ga oxide (In:Ga = 1:1), from site to site", "method": "Plane-wave PAW DFT in our DFT code, at the one k-point (¼, ¼, ¼) and at the film's own fixed lattice. r²SCAN found the structures, with the middle of a smooth cutoff at 330 eV in the searches and then at 540 eV. HSE06, DD-PBE0 and HISS are single points at those structures, at 510 eV. DD-PBE0 has 1/ε∞ = 0.275 of exact exchange, by the film's calculated ε∞, and HISS is a double range-separated hybrid. An even number of electrons was relaxed without spin, and then tested for a lower magnetic state in r²SCAN, but in the hybrids only at saddles with a narrow gap. \"HSE06, relaxed\" is no single point, but has each structure converged again in HSE06. At each charge DFT relaxed starting structures about the site, and for a full shell that stayed there a learned potential proposed more. The lowest form at the site was taken, which needn't be the lowest in the cell. Where hops were searched, it then settled, step by step, into any lower minimum that it reaches with its electrons kept, either over less than 0.2 eV or, if that minimum is no hop away, by a way no higher than its lowest hop. Values are for the settled form unless they say otherwise. A vacancy lies at that O site of the perfect film which is left over when all O are matched to those by the least movement, so it can move while trapped electrons stay on some of the same metals. An ionised one often settles at another site, and its main level then includes that move. Annealing, which wasn't done, would let an ionised one find lower sites and the glass close up further about it, and so raise its levels. A hop moves an O or H by over 1.5 Å to another site, or changes what an H is bonded to. It keeps any trapped electrons at every minimum and saddle on its way, and in r²SCAN has a barrier back of at least 0.15 eV. Its barrier is r²SCAN's highest saddle over the start, with no zero-point energy or correction for images. Where it has several, those within 0.1 eV of that one were tested too, and some lower ones, as where its prefactor is large. Its rate adds the waiting time over any of them that lengthens the wait by a quarter or more in some method. An untested one may still be the slowest. A rate is along that one way, and counts no time in any minimum but the start. A hop's end may fall further. A single hop may be undone, so these aren't the activation energies of diffusion. Climbing-image nudged elastic bands (NEBs) ran towards the likeliest neighbouring minima. A saddle was sought at each hump, and any that converged was relaxed down both sides, until saddles, or NEBs with no hump, joined the two ends, or a few rounds had run. The lowest hops found are given, with each sort of end in turn. Rates are from harmonic transition-state theory with quantum modes and no thermal expansion, times Skodje and Truhlar's tunnelling factor for a parabolic barrier. A prefactor is one saddle's rate divided by exp(−barrier/kT), so it includes the zero-point energy, which the barrier leaves out. Every method's rate has r²SCAN's prefactor, in which any other mode within 15 cm⁻¹ of zero counts as 15. The modes are the whole cell's, at the lower cutoff. Structures and charges are r²SCAN's. In, Ga and Zn count as bonded to O within 2.65, 2.35 and 2.5 Å, and to H within 2.45, 2.2 and 2.25. A bond to O is broken or made if it passes that by 0.15 Å on both sides. Coordinates are in Å from the O, the vacant site, the H or the middle of two H.", "film's_making": "The film is modelled by 8 cubic, periodic and stoichiometric cells of 180 atoms, with no surface and no hydrogen of their own. A learned potential cooled each from a melt, at 10 K/ps from 1,900 to 700 K, at no pressure. r²SCAN relaxed the cells to zero pressure, though a cube keeps a shear stress of about 1 GPa, and aged them: it put a vacancy (neutral, and +2) or a proton at each O, or a hydride beside each metal atom, relaxed, undid that and relaxed again, and kept any form that was over 0.04 eV lower with no O–O or metal–metal bond. A wider search can still find lower ones. A sputtered or ALD film isn't made so, and its structure may differ.", "known_errors": "At 34 sites r²SCAN's search was repeated with twice the effort and another seed. Of their 50 lowest barriers, 37 stayed within 0.05 eV. The rest moved by a median of 24%, and three several-fold, mostly as the defect began in another form. At the full cutoff and with opposite finite differences, 12 hops' r²SCAN prefactors moved by 0.08 of a decade (root mean square; 20%), but the harmonic approximation itself wasn't tested. Converged again in cells eight times as large, in r²SCAN at the lower cutoff, 61 barriers moved by 0.10 eV (root mean square; 12% of their mean), and most where the defect rearranges the film widely. Nine more had saddles whose filled level lay over r²SCAN's conduction edge or within 0.3 eV of it, and at least four of those ionised. Even with their electrons kept at the defect, the nine fell by 25% on average (17% in HSE06 at those structures), and two by over 75%. At the same structures, 31 r²SCAN barriers differed in VASP by 0.05 eV (root mean square; 6%). Against the RPA at the same structures, 36 barriers of defects with H were on average 12% lower in r²SCAN, and 7 to 8% in HSE06 and DD-PBE0, while HISS's scattered by 12%. For 24 of bare vacancies, the root mean square difference was 5% in HSE06 and DD-PBE0, 10% in r²SCAN and 14% in HISS. ", "lab_check": "We found no measured barrier or rate that is known to be this defect's, so these values are unchecked. Models of films' anneals and transistors' drift that were built on like calculations have missed their tests against measurements.", "cell": {"atoms": "In36 Ga36 O108", "side_Å": 13.26, "film's_density_g/cm³": 6.02}, "site": "cell 7, site 116 (Ga3), an O that was chosen at random, apart from its cell's others", "charges": [{"charge": "+2", "start": {"vacant_O_site_in_the_perfect_film": {"its_metals_(and_how_many_O_each_has)": "Ga at 1.85 Å (4 O), Ga at 1.88 Å (4 O), Ga at 2.04 Å (5 O)", "Bader_charge_e": -1.33, "electron's_potential_energy_over_the_mean_at_O_eV": -0.17}}, "search": "21 relaxations at neighbouring places, 61 NEBs and 58 saddles", "hops": [{"hop": "the vacancy moves", "saddles_on_the_way": 2, "at_the_highest": "a rearrangement on the way", "film's_change": {"furthest_move": "O by 1.83 Å", "move_over_0.5_Å": "7 O, 4 Ga and 1 In", "bonds_broken": "3 In–O and 5 Ga–O", "bonds_made": "4 In–O and 3 Ga–O"}, "saddle": {"its_unstable_mode_moves_most": "Ga", "moving_O's_metals": "Ga at 1.90 Å (4 O), Ga at 2.02 Å (4 O), Ga at 2.02 Å (5 O)", "atoms_within_3.5_Å_of_the_moving_O_xyz": "O 0.00 0.00 0.00; Ga -0.02 -0.36 -1.86; Ga -1.54 0.07 1.30; Ga 0.61 -1.69 0.92; Ga 1.40 1.99 0.41; O -0.99 -1.55 1.93; O -0.04 2.90 -0.23; O 2.16 -2.00 -0.11; O -1.42 1.76 1.98; O -1.42 0.51 -2.72; O 1.58 -0.41 -2.77; O -0.74 -1.97 -2.50; O 1.80 -1.31 2.40; O -0.11 -3.28 0.03; O 1.49 1.96 2.21; O 2.96 1.56 -0.45", "imaginary_wavenumber_cm⁻¹": 112}, "end": {"metals_about_the_emptied_site": "InGa2"}, "end_over_the_start_eV": {"r²SCAN": -1.49, "HSE06": -1.55, "DD-PBE0": -1.59, "HISS": -1.82, "HSE06, relaxed": -1.55}, "barrier_eV": {"r²SCAN": 0.31, "HSE06": 0.32, "DD-PBE0": 0.32, "HISS": 0.33, "HSE06, relaxed": 0.31}, "barrier's_range_across_methods": {"eV": 0.02, "percent_of_their_mean": 5}, "zero-point_change_eV": -0.01, "other_saddles_that_slow_it": [{"over_r²SCAN's_highest_eV": {"r²SCAN": -0.06, "HSE06": -0.13, "DD-PBE0": -0.15, "HISS": -0.24}, "imaginary_wavenumber_cm⁻¹": 61, "zero-point_change_eV": 0.02, "prefactor_THz": {"100 °C": 2.9, "250 °C": 3.4, "400 °C": 3.7}}], "rates": {"100 °C": {"prefactor_THz": 7.4, "log10_of_the_rate_per_second": {"r²SCAN": 8.5, "HSE06": 8.6, "DD-PBE0": 8.5, "HISS": 8.4, "HSE06, relaxed": 8.6}, "range_in_decades": 0.2}, "250 °C": {"prefactor_THz": 7.4, "log10_of_the_rate_per_second": {"r²SCAN": 9.7, "HSE06": 9.8, "DD-PBE0": 9.7, "HISS": 9.7, "HSE06, relaxed": 9.8}, "range_in_decades": 0.1}, "400 °C": {"prefactor_THz": 7.4, "log10_of_the_rate_per_second": {"r²SCAN": 10.3, "HSE06": 10.4, "DD-PBE0": 10.4, "HISS": 10.4, "HSE06, relaxed": 10.5}, "range_in_decades": 0.1}}, "notes": ["Its rates count the other saddle given too, while the barrier and the prefactor beside them are those of r²SCAN's highest alone. A height over it is from single points at both saddles, as the search left them, with spin tested only at a narrow gap. Relaxed HSE06 takes HSE06's."]}, {"hop": "the vacancy moves", "saddles_on_the_way": 3, "film's_change": {"furthest_move": "O by 2.52 Å", "move_over_0.5_Å": "6 O, 1 Ga and 1 In", "bonds_broken": "4 In–O and 4 Ga–O", "bonds_made": "3 In–O and 4 Ga–O"}, "saddle": {"its_unstable_mode_moves_most": "O", "moving_O's_metals": "Ga at 1.78 Å (4 O), Ga at 1.88 Å (4 O), In at 2.35 Å (6 O)", "atoms_within_3.5_Å_of_the_moving_O_xyz": "O 0.00 0.00 0.00; Ga 1.60 0.37 0.70; Ga -1.62 0.96 -0.02; In -1.31 -1.94 -0.18; O -2.17 -0.34 -1.28; O -2.14 -0.84 1.41; O -0.89 2.36 -1.03; O 2.13 -1.23 1.42; O 1.62 2.03 1.47; O 0.33 -3.10 0.10; Ga 0.19 1.93 -2.60; O 3.24 0.33 -0.51; In -1.19 -0.30 3.08; O -2.80 1.62 1.32", "imaginary_wavenumber_cm⁻¹": 73}, "end": {"metals_about_the_emptied_site": "In3"}, "end_over_the_start_eV": {"r²SCAN": -0.91, "HSE06": -0.99, "DD-PBE0": -1.0, "HISS": -1.12, "HSE06, relaxed": -1.01}, "barrier_eV": {"r²SCAN": 0.53, "HSE06": 0.46, "DD-PBE0": 0.44, "HISS": 0.35, "HSE06, relaxed": 0.46}, "barrier's_range_across_methods": {"eV": 0.17, "percent_of_their_mean": 39}, "zero-point_change_eV": 0.02, "rates": {"100 °C": {"prefactor_THz": 1.6, "log10_of_the_rate_per_second": {"r²SCAN": 5.1, "HSE06": 6.1, "DD-PBE0": 6.3, "HISS": 7.4, "HSE06, relaxed": 6.0}, "range_in_decades": 2.4}, "250 °C": {"prefactor_THz": 2.0, "log10_of_the_rate_per_second": {"r²SCAN": 7.2, "HSE06": 7.9, "DD-PBE0": 8.1, "HISS": 8.9, "HSE06, relaxed": 7.9}, "range_in_decades": 1.7}, "400 °C": {"prefactor_THz": 2.2, "log10_of_the_rate_per_second": {"r²SCAN": 8.4, "HSE06": 8.9, "DD-PBE0": 9.1, "HISS": 9.7, "HSE06, relaxed": 8.9}, "range_in_decades": 1.3}}}, {"hop": "the vacancy moves", "saddles_on_the_way": 2, "at_the_highest": "a rearrangement on the way", "film's_change": {"furthest_move": "O by 1.86 Å", "move_over_0.5_Å": "5 O and 3 Ga", "bonds_broken": "4 Ga–O", "bonds_made": "4 Ga–O"}, "saddle": {"its_unstable_mode_moves_most": "Ga", "moving_O's_metals": "Ga at 1.92 Å (4 O), In at 2.18 Å (5 O), Ga at 2.20 Å (5 O)", "atoms_within_3.5_Å_of_the_moving_O_xyz": "O 0.00 0.00 0.00; Ga 0.82 -1.00 1.42; In -0.47 -1.83 -1.08; Ga 1.71 0.85 -1.09; Ga -1.92 1.06 1.13; O -0.44 -2.36 1.07; O 2.14 1.45 0.58; O 2.50 -1.27 0.68; O -1.00 2.58 0.94; O -2.95 -0.11 0.26; O 1.76 -0.58 -2.31; O -0.76 -1.18 -3.05; O 0.72 -0.89 3.29; In 1.06 3.05 1.35", "imaginary_wavenumber_cm⁻¹": 131}, "end": {"metals_about_the_emptied_site": "Ga3"}, "end_over_the_start_eV": {"r²SCAN": -0.46, "HSE06": -0.48, "DD-PBE0": -0.5, "HISS": -0.58, "HSE06, relaxed": -0.52}, "barrier_eV": {"r²SCAN": 0.7, "HSE06": 0.8, "DD-PBE0": 0.83, "HISS": 0.99, "HSE06, relaxed": 0.79}, "barrier's_range_across_methods": {"eV": 0.29, "percent_of_their_mean": 35}, "zero-point_change_eV": -0.07, "other_saddles_that_slow_it": [{"over_r²SCAN's_highest_eV": {"r²SCAN": -0.06, "HSE06": -0.14, "DD-PBE0": -0.17, "HISS": -0.28}, "imaginary_wavenumber_cm⁻¹": 45, "zero-point_change_eV": -0.02, "prefactor_THz": {"100 °C": 78.0, "250 °C": 76.0, "400 °C": 75.0}}], "rates": {"100 °C": {"prefactor_THz": 180.0, "log10_of_the_rate_per_second": {"r²SCAN": 4.6, "HSE06": 3.5, "DD-PBE0": 3.0, "HISS": 0.9, "HSE06, relaxed": 3.6}, "range_in_decades": 3.7}, "250 °C": {"prefactor_THz": 140.0, "log10_of_the_rate_per_second": {"r²SCAN": 7.2, "HSE06": 6.4, "DD-PBE0": 6.1, "HISS": 4.6, "HSE06, relaxed": 6.5}, "range_in_decades": 2.6}, "400 °C": {"prefactor_THz": 130.0, "log10_of_the_rate_per_second": {"r²SCAN": 8.6, "HSE06": 8.1, "DD-PBE0": 7.8, "HISS": 6.7, "HSE06, relaxed": 8.1}, "range_in_decades": 2.0}}, "notes": ["Its rates count the other saddle given too, while the barrier and the prefactor beside them are those of r²SCAN's highest alone. A height over it is from single points at both saddles, as the search left them, with spin tested only at a narrow gap. Relaxed HSE06 takes HSE06's."]}]}, {"charge": "0", "start": {"vacant_O_site_in_the_perfect_film": {"its_metals_(and_how_many_O_each_has)": "Ga at 1.85 Å (4 O), Ga at 1.88 Å (4 O), Ga at 2.04 Å (5 O)", "Bader_charge_e": -1.33, "electron's_potential_energy_over_the_mean_at_O_eV": -0.17}, "trapped_electrons": {"of_the_highest_filled_level": "Ga with 3 O has 22% (and gains 0.67 e), Ga with 3 O has 19% (and gains 0.56 e)", "closest_of_those_metals": "Ga–Ga at 2.66 Å, against 3.32 in the perfect film"}}, "search": "13 relaxations at neighbouring places, 14 NEBs and 20 saddles", "ionising": "It can give electrons to the conduction band. In r²SCAN the lowest such way found has its top 0.62 eV over the start. That is only an upper bound, and has no rate, since the band lies well over its true edge at this k-point.", "hops": "None with a converged saddle and its electrons trapped all the way was found within about 3.5 eV, which doesn't show that there is none.", "notes": ["Its first way out only rearranged the O about it, while its electrons stayed on the same two metals. The search went on past such minima, and counted them as its own site."]}], "note_on_the_runs": "A run of rough relaxations has up to four, with the time of all and the steps of the longest.", "run_times": ["rough r²SCAN relaxations of a search, in our DFT code, 11 runs (179 atoms): 79 to 604 s each on 8 vCPUs (AMD EPYC, Intel Xeon).", "rough r²SCAN bands, with their saddles and descents, in our DFT code, 74 runs (179 atoms): 124 to 2,219 s each on 8 vCPUs (AMD EPYC, Intel Xeon).", "r²SCAN saddle search and single point, in our DFT code, 4 runs (179 atoms): 344 to 736 s each on 8 vCPUs (AMD EPYC, Intel Xeon).", "single points in HSE06, DD-PBE0, HISS, with the search for lower states, in our DFT code, 3 runs (179 atoms): 42 s each on one H100.", "HSE06 saddle search and single point, in our DFT code, 2 runs (179 atoms): 43 to 47 s each on one H100.", "r²SCAN relaxation and single point, in our DFT code, 3 runs (179 atoms): 252 to 633 s each on 8 vCPUs (AMD EPYC, Intel Xeon).", "single points in HSE06, DD-PBE0, HISS, with the search for lower states, in our DFT code, 3 runs (179 atoms): 46 to 57 s each on one H200.", "HSE06 relaxation and single point, in our DFT code, 2 runs (179 atoms): 27 to 28 s each on one H200.", "the whole cell's rough r²SCAN force constants, by finite differences, in our DFT code, 2 runs (179 atoms): 194 to 206 s each on one H200.", "the whole cell's rough r²SCAN force constants, by finite differences, in our DFT code, 4 runs (179 atoms): 197 to 208 s each on one H100.", "HSE06 relaxation and single point, in our DFT code (179 atoms): 26 s on one H100.", "HSE06 saddle search and single point, in our DFT code (179 atoms): 36 s on one H200.", "rough r²SCAN bands, with their saddles and descents, in our DFT code (179 atoms): 111 s on one H100.", "single points in r²SCAN, HSE06, DD-PBE0, HISS, with the search for lower states, in our DFT code, 5 runs (179 atoms): 41 to 58 s each on one H100."]}